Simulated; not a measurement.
{"formula": "LaPtInGa2", "space_group": "P4/nmm", "property": "Bader charges", "method": {"name": "r²SCAN, with Bader's analysis of the density", "program": "our DFT code", "known_error": "In our tests on over 100 crystals, our DFT code's and VASP's mean charges of an element differed by 0.01 e in the median, and by about 0.3 e at most, in perchlorates, where our DFT code's match a calculation with all the electrons."}, "notes": ["Sites are numbered by element in the order of the structure's list, and are given only where an element's atoms differ by 0.05 e or more.", "A Bader charge is not an oxidation state: in a salt it's usually smaller, and in an alloy it also counts how the atoms share the space.", "Our own script averages the atoms' charges, and gives any maximum of the density on a bond between two like atoms of a non-metal or metalloid to those atoms.", "Electrons between the atoms, as in an electride, count as an atom's unless the density has a maximum there.", "The values leave out spin–orbit coupling."], "values": {"mean_charges_e": {"La": 1.59, "Pt": -1.53, "In": -0.18, "Ga": 0.06}, "charges_of_unlike_sites_e": {"Ga1": 0.39, "Ga2": -0.27}, "mean_basin_volumes_Å3": {"La": 22.9, "Pt": 25.5, "In": 24.8, "Ga": 17.3}}, "structure": {"origin_choice": 2, "cell": {"a": 4.44, "c": 10.937}, "sites": [["La", "2c", 0.25, 0.25, 0.2741], ["Pt", "2c", 0.25, 0.25, 0.6147], ["In", "2a", 0.75, 0.25, 0], ["Ga", "2b", 0.75, 0.25, 0.5], ["Ga", "2c", 0.25, 0.25, 0.8366]], "relaxed_in": "r²SCAN", "starting_structure": "a guess, made by putting other elements into another crystal's structure, and relaxing or resizing it with learned potentials"}, "ground_state": {"method": "r²SCAN", "program": "our DFT code", "energy_above_hull_meV_per_atom": 0, "magnetic_order": "none"}, "run_times": {"this_property": ["Our DFT code, r²SCAN single point with Bader charges (10 atoms, 384 k-points): 28 s on 4 vCPUs (AMD EPYC)."]}}